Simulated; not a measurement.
{"formula": "Ti6AuAl5", "space_group": "P2/m", "property": "Bader charges", "method": {"name": "r²SCAN, with Bader's analysis of the density", "program": "our DFT code", "known_error": "In our tests on over 100 crystals, our DFT code's and VASP's mean charges of an element differed by 0.01 e in the median, and by about 0.3 e at most, in perchlorates, where our DFT code's match a calculation with all the electrons."}, "notes": ["Sites are numbered by element in the order of the structure's list, and are given only where an element's atoms differ by 0.05 e or more.", "A Bader charge is not an oxidation state: in a salt it's usually smaller, and in an alloy it also counts how the atoms share the space.", "Our own script averages the atoms' charges, and gives any maximum of the density on a bond between two like atoms of a non-metal or metalloid to those atoms.", "Electrons between the atoms, as in an electride, count as an atom's unless the density has a maximum there.", "The values leave out spin–orbit coupling.", "The remaining notes are on the crystal's structure and ground state.", "r²SCAN can give a metal moments that are too large, or that the real one lacks, and can choose the wrong order."], "structure": {"cell": {"a": 5.021, "b": 5.565, "c": 6.972, "beta": 92.95}, "sites": [["Ti", "2i", 0, 0.2513, 0], ["Ti", "4o", 0.3254, 0.2481, 0.3377], ["Au", "1d", 0.5, 0, 0], ["Al", "1e", 0.5, 0.5, 0], ["Al", "2m", 0.1733, 0, 0.6727], ["Al", "2n", 0.1685, 0.5, 0.6673]], "relaxed_in": "r²SCAN", "starting_structure": "a guess, made by putting other elements into another crystal's structure, and relaxing or resizing it with learned potentials"}, "values": {"mean_charges_e": {"Ti": 0.89, "Au": -2.49, "Al": -0.57}, "charges_of_unlike_sites_e": {"Ti1": 0.95, "Ti2": 0.87, "Al1": -0.21, "Al2": -0.53, "Al3": -0.79}, "mean_basin_volumes_Å3": {"Ti": 12.5, "Au": 27.7, "Al": 18.4}}, "ground_state": {"method": "r²SCAN", "program": "our DFT code", "energy_above_hull_meV_per_atom": 0, "magnetic_order": "antiferromagnetic"}, "run_times": {"this_property": ["Our DFT code, r²SCAN single point with Bader charges (24 atoms, 240 k-points, spin-polarised): 95 s on 16 vCPUs (AMD EPYC)."]}}